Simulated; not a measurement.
{"material": "Pnma SnS(100) on Pmc2₁ ScAlN₂(100) [wurtzite (11-20)]", "family": "junctions of semiconductors and insulators", "design": {"substrate": "ScAlN2", "film": "SnS", "fit": 1}, "method": "One abrupt interface between two stoichiometric slabs in vacuum, at 0 K, with the film strained to the substrate. Indices are on the axes of each space group's standard setting. Each crystal was relaxed beforehand in r²SCAN+rVV10 in VASP. The learned potential PET-MAD ranked its faces and endings, and with D3 chose the arrangement, and but for magnetic metals and some other magnets set the film's thinning and inner displacements and each slab's far face, which DFT holds as they are. r²SCAN+rVV10 in our DFT code (PAW, 480 eV, dipole correction) relaxed up to 6 Å on each side of the interface, and the same atoms of each slab alone, for up to three pairs of endings. The values are those of the pair with the highest work of separation less the cost of its two cuts, which is the potential's less what the bare slabs gain in DFT. Band edges are those of the unstrained bulk crystals in HSE06, plus any spin–orbit shift from r²SCAN in VASP, lined up by the atoms' potentials in each slab's middle, and followed to the interface along any field there.", "check_against_measurements": {"summary": "The valence offsets were compared with published measurements on 103 pairs, whatever face was measured, and the conduction offsets on 40, many of them derived from measured gaps. They were 0.91 and 0.93 eV off (root mean square). Half of the valence offsets were within 0.38 eV, but 19 missed by over 1 eV, and the worst by 3.9 eV. Sorted afterwards, those with a face that is said to be made neutral by a partly filled plane, or with a warning of a field, did no better than predicting no change, and those with a gap of over 6 eV were about 1.2 eV off. The work and the dipole are unchecked. About a fifth of the library was added after this comparison: most of its magnets, ordered alloys and semimetals, every crystal of over 24 atoms, and those with Pr, Nd or a noble gas.", "properties": {"valence offset": {"bar": "missed, with a mean error in a change of 0.92 eV, against a bar of 0.35 and 1.76 for predicting no change", "least_change_taken_as_resolved": "0.95 eV"}, "conduction offset": {"bar": "missed, with a mean error in a change of 0.70 eV, against a bar of 0.35 and 1.42 for predicting no change", "least_change_taken_as_resolved": "0.95 eV"}}}, "warnings": ["Under this face, ScAlN₂'s ordered cell has planes with unlike shares of Sc and Al, where a random alloy's are alike. So its bare levels and the values belong to this ordering and ending, and needn't be the alloy's.", "ScAlN₂ is a small ordered cell, which stands for a crystal whose mixed atoms are usually disordered. Its gap and band edges may differ from a random one's by a few tenths of an eV.", "Nothing tests how far the two crystals would react in time, or whether this interface could be grown. Other faces, endings or oxygen contents can give very different values."], "caution": "Some of these results are doubtful; see the notes after them.", "substrate": {"formula": "ScAlN2", "space_group": "Pmc2_1", "lattice_lengths_A": [3.322, 5.916, 4.934], "face": "(100)", "cells_in_the_ending": 1, "outer_planes_before_relaxing": "Sc₂N₂, Al₂N₂ at 1.7 Å", "on_the_relaxed_bare_face": "each element's outermost atom lies at a depth of 0.0 Å for Sc, 0.1 Å for N and 1.7 Å for Al", "hse06_gap_eV": 4.21, "r2scan_rvv10_gap_without_spin_orbit_coupling_eV": 3.37, "spin_orbit_coupling_included": false, "bare_ionisation_energy_eV": 3.92, "bare_electron_affinity_eV": -0.29}, "film": {"formula": "SnS", "space_group": "Pnma", "lattice_lengths_A": [11.164, 3.962, 4.426], "face": "(100)", "cells_in_the_ending": 1, "outer_planes_before_relaxing": "Sn, S at 0.3 Å, S at 2.6 Å, Sn at 2.9 Å", "on_the_relaxed_bare_face": "each element's outermost atom lies at a depth of 0.0 Å for Sn and 0.4 Å for S", "note": "The lattice lengths are the unstrained crystal's, and the bare levels the strained film's.", "hse06_gap_eV": 1.23, "r2scan_rvv10_gap_without_spin_orbit_coupling_eV": 1.05, "spin_orbit_coupling_included": true, "bare_ionisation_energy_eV": 4.75, "bare_electron_affinity_eV": 3.53}, "fit": "5 cells of SnS(100) on 3 of ScAlN₂(100), with [011] along [010], in 87.6 Å² and 224 atoms; the film is strained by +4.5% and −4.5% in the plane and +0.2% along its normal", "values": {"valence_offset_eV": 1.11, "conduction_offset_eV": -1.87, "work_of_separation_J_per_m2": 1.23, "shortest_distance_across_A": 2.21, "interface_dipole_eV": 1.95, "alignment": "straddling (type I), with the lower conduction edge in SnS and the higher valence edge in SnS"}, "standard_errors": {"work_of_separation_J_per_m2": 0.04, "valence_offset_eV": 0.41, "conduction_offset_eV": 0.41, "interface_dipole_eV": 1.04}, "definitions": {"valence_offset_eV": "The film's valence edge less the substrate's.", "conduction_offset_eV": "The film's conduction edge less the substrate's.", "work_of_separation_J_per_m2": "The energy to part the interface into two relaxed slabs, with the film still strained.", "shortest_distance_across_A": "The shortest distance between an atom of the substrate and one of the film.", "interface_dipole_eV": "How far joining raises the film's levels against the substrate's, from where a common vacuum level puts them.", "standard_errors": "Rough allowances for tied endings, a field in a slab, charge in r²SCAN's bands or a semimetal's gap on the k-mesh. They aren't statistical, and leave out the method's own error."}, "search": ["the learned potential PET-MAD, with D3's dispersion, relaxed 32 placings of 2 pairs of endings, and has a work of separation of 1.22 J/m² for this one", "ScAlN₂ ends, before relaxing and in one cell of its face, in Sc₂N₂, Al₂N₂ at 1.7 Å", "SnS ends, before relaxing and in one cell of its face, in Sn, S at 0.3 Å, S at 2.6 Å, Sn at 2.9 Å", "ScAlN₂'s indices are on its ordered cell's axes, and its (100) is the (11-20) face of its parent wurtzite"], "other_endings": ["in the same DFT with ScAlN₂ ending in Al₂N₂, Sc₂N₂ at 1.7 Å, which ranks 0.08 J/m² behind: valence offset +1.94 eV, conduction offset −1.04 eV, dipole −0.14 eV and work of separation 1.16 J/m², with a bare ionisation energy of 6.83 eV for ScAlN₂ and Sn–N nearest across (its joined cell's furthest atom, of S, moved 3.28 Å; less sure, for a rearranged joined cell)", "another pair of endings ties with the first, in this ranking or in the potential's alone, so its values could have come first"], "bonding": "shortest distance across 2.21 Å (Sn–N, the film's atom first); contacts within 1.17 times their covalent radii and 0.7 Å of both atoms' shortest: Sn–N 4.6 per nm² at 2.21–2.29 Å, S–Sc 5.7 per nm² at 2.58–2.75 Å, Sn–Sc 1.1 per nm² at 3.07 Å", "structure": {"cell_A": [[0.0, 5.916, 0.0], [-14.802, 0.0, 0.0], [0.0, 0.0, 53.76]], "symbols": "Al Al N N Sc Sc N N Al Al N N Sc Sc N N Al Al N N Sc Sc N N Al Al N N Sc Sc N N Al Al N N Sc Sc N N Al Al N N Sc Sc N N Al Al N N Sc Sc N N Al Al N N Sc Sc N N Al Al N N Sc Sc N N Al Al N N Sc Sc N N Al Al N N Sc Sc N N Al Al N N Sc Sc N N Al Al N N Sc Sc N N Al Al N N Sc Sc N N Al Al N N Sc Sc N N Al Al N N Sc Sc N N Al Al N N Sc Sc N N Al Al N N Sc Sc N N Sn S S Sn Sn S S Sn Sn S S Sn Sn S S Sn Sn S S Sn Sn S S Sn Sn S S Sn Sn S S Sn Sn S S Sn Sn S S Sn Sn S S Sn Sn S S Sn Sn S S Sn Sn S S Sn Sn S S Sn Sn S S Sn Sn S S Sn Sn S S Sn Sn S S Sn Sn S S Sn", "substrate_atoms": 144, "positions_from_the_learned_potential_A": [[-7.23, 3.69, 7.0], [-9.7, 2.23, 7.0], [-5.48, 3.84, 6.69], [-7.95, 2.08, 6.69], [-4.95, 4.91, 8.31], [-7.41, 1.0, 8.31], [-7.74, 4.82, 8.4], [-5.27, 1.1, 8.4], [-7.31, 3.89, 10.05], [-9.78, 2.03, 10.05], [-5.43, 3.8, 10.0], [-7.9, 2.11, 10.0], [-4.94, 4.88, 11.68], [-7.4, 1.04, 11.68], [-7.71, 4.83, 11.68], [-5.24, 1.09, 11.68], [-7.31, 3.9, 13.34], [-9.78, 2.01, 13.34], [-5.43, 3.78, 13.34], [-7.9, 2.13, 13.34], [-4.94, 4.88, 15.0], [-7.4, 1.04, 15.0], [-7.71, 4.83, 15.0], [-5.24, 1.09, 15.0], [-7.31, 3.9, 16.66], [-9.78, 2.01, 16.66], [-5.43, 3.78, 16.66], [-7.9, 2.13, 16.66], [-4.94, 4.88, 18.32], [-7.4, 1.04, 18.32], [-7.71, 4.83, 18.32], [-5.24, 1.09, 18.32], [-7.31, 3.9, 19.98], [-9.78, 2.01, 19.98], [-5.43, 3.78, 19.98], [-7.9, 2.13, 19.98], [-4.97, 4.9, 21.64], [-7.48, 1.03, 21.68], [-7.73, 4.8, 21.65], [-5.32, 1.08, 21.56], [-7.29, 3.87, 23.28], [-9.78, 1.98, 23.38], [-5.42, 3.76, 23.33], [-7.88, 2.08, 23.49], [-4.72, 4.79, 24.96], [-7.03, 0.98, 25.11], [-7.72, 4.91, 24.84], [-5.05, 0.85, 24.62], [-2.3, 3.69, 7.0], [-4.77, 2.23, 7.0], [-0.55, 3.84, 6.69], [-3.02, 2.08, 6.69], [-0.01, 4.91, 8.31], [-2.48, 1.0, 8.31], [-2.8, 4.82, 8.4], [-0.34, 1.1, 8.4], [-2.38, 3.89, 10.05], [-4.85, 2.03, 10.05], [-0.5, 3.8, 10.0], [-2.96, 2.11, 10.0], [-0.0, 4.88, 11.68], [-2.47, 1.04, 11.68], [-2.77, 4.83, 11.68], [-0.31, 1.09, 11.68], [-2.38, 3.9, 13.34], [-4.84, 2.01, 13.34], [-0.5, 3.78, 13.34], [-2.96, 2.13, 13.34], [-0.0, 4.88, 15.0], [-2.47, 1.04, 15.0], [-2.77, 4.83, 15.0], [-0.31, 1.09, 15.0], [-2.38, 3.9, 16.66], [-4.84, 2.01, 16.66], [-0.5, 3.78, 16.66], [-2.96, 2.13, 16.66], [-0.0, 4.88, 18.32], [-2.47, 1.04, 18.32], [-2.77, 4.83, 18.32], [-0.31, 1.09, 18.32], [-2.38, 3.9, 19.98], [-4.84, 2.01, 19.98], [-0.5, 3.78, 19.98], [-2.96, 2.13, 19.98], [-14.74, 4.89, 21.62], [-2.42, 1.03, 21.61], [-2.82, 4.86, 21.55], [-0.29, 1.09, 21.64], [-2.38, 3.95, 23.14], [-4.84, 1.99, 23.13], [-0.5, 3.83, 23.27], [-2.97, 2.19, 23.21], [-0.43, 4.99, 24.97], [-2.76, 1.15, 24.92], [-2.68, 5.0, 24.69], [-0.5, 1.14, 24.91], [-12.17, 3.69, 7.0], [-14.64, 2.23, 7.0], [-10.42, 3.84, 6.69], [-12.88, 2.08, 6.69], [-9.88, 4.91, 8.31], [-12.35, 1.0, 8.31], [-12.67, 4.82, 8.4], [-10.2, 1.1, 8.4], [-12.25, 3.89, 10.05], [-14.71, 2.03, 10.05], [-10.36, 3.8, 10.0], [-12.83, 2.11, 10.0], [-9.87, 4.88, 11.68], [-12.34, 1.04, 11.68], [-12.64, 4.83, 11.68], [-10.18, 1.09, 11.68], [-12.24, 3.9, 13.34], [-14.71, 2.01, 13.34], [-10.36, 3.78, 13.34], [-12.83, 2.13, 13.34], [-9.87, 4.88, 15.0], [-12.34, 1.04, 15.0], [-12.64, 4.83, 15.0], [-10.18, 1.09, 15.0], [-12.24, 3.9, 16.66], [-14.71, 2.01, 16.66], [-10.36, 3.78, 16.66], [-12.83, 2.13, 16.66], [-9.87, 4.88, 18.32], [-12.34, 1.04, 18.32], [-12.64, 4.83, 18.32], [-10.18, 1.09, 18.32], [-12.24, 3.9, 19.98], [-14.71, 2.01, 19.98], [-10.36, 3.78, 19.98], [-12.83, 2.13, 19.98], [-9.92, 4.85, 21.67], [-12.33, 1.07, 21.68], [-12.59, 4.84, 21.66], [-10.14, 1.09, 21.67], [-12.32, 3.9, 23.36], [-14.77, 2.05, 23.3], [-10.42, 3.76, 23.39], [-12.89, 2.11, 23.38], [-9.82, 4.89, 24.95], [-12.47, 0.98, 25.05], [-12.88, 4.87, 24.93], [-10.38, 0.97, 24.88], [-4.19, 3.33, 47.07], [-4.56, 0.78, 46.68], [-4.55, 3.73, 44.5], [-4.18, 0.37, 44.13], [-3.47, 2.49, 41.46], [-3.1, 5.05, 41.11], [-3.1, 2.1, 38.87], [-3.47, 5.45, 38.52], [-4.15, 3.31, 35.87], [-4.52, 0.75, 35.52], [-4.52, 3.71, 33.27], [-4.15, 0.36, 32.92], [-3.75, 2.6, 30.55], [-3.21, 5.14, 30.18], [-2.95, 1.85, 27.43], [-3.31, 5.17, 27.66], [-1.23, 5.7, 47.07], [-1.6, 3.15, 46.68], [-1.59, 0.19, 44.5], [-1.22, 2.74, 44.13], [-0.51, 4.86, 41.46], [-0.14, 1.5, 41.11], [-0.14, 4.46, 38.87], [-0.51, 1.9, 38.52], [-1.19, 5.68, 35.87], [-1.56, 3.12, 35.52], [-1.56, 0.16, 33.27], [-1.19, 2.72, 32.92], [-0.58, 5.09, 30.43], [-0.25, 1.67, 30.16], [-0.54, 5.04, 27.6], [-0.36, 1.77, 27.08], [-10.11, 4.52, 47.07], [-10.48, 1.97, 46.68], [-10.47, 4.92, 44.5], [-10.1, 1.56, 44.13], [-9.39, 3.68, 41.46], [-9.02, 0.32, 41.11], [-9.02, 3.28, 38.87], [-9.39, 0.72, 38.52], [-10.07, 4.49, 35.87], [-10.44, 1.94, 35.52], [-10.44, 4.9, 33.27], [-10.07, 1.54, 32.92], [-9.67, 4.06, 30.5], [-9.22, 0.6, 30.05], [-9.78, 3.93, 27.35], [-9.72, 1.28, 27.05], [-13.07, 2.15, 47.07], [-13.44, 5.51, 46.68], [-13.43, 2.55, 44.5], [-13.06, 5.11, 44.13], [-12.35, 1.31, 41.46], [-11.98, 3.87, 41.11], [-11.98, 0.91, 38.87], [-12.35, 4.27, 38.52], [-13.03, 2.13, 35.87], [-13.4, 5.49, 35.52], [-13.4, 2.53, 33.27], [-13.03, 5.09, 32.92], [-12.52, 1.55, 30.5], [-12.18, 4.04, 30.15], [-12.16, 0.89, 27.66], [-12.69, 4.24, 27.05], [-7.15, 0.97, 47.07], [-7.52, 4.33, 46.68], [-7.51, 1.37, 44.5], [-7.14, 3.92, 44.13], [-6.43, 0.13, 41.46], [-6.06, 2.69, 41.11], [-6.06, 5.65, 38.87], [-6.43, 3.09, 38.52], [-7.11, 0.94, 35.87], [-7.48, 4.3, 35.52], [-7.48, 1.35, 33.27], [-7.11, 3.91, 32.92], [-6.68, 0.31, 30.22], [-6.15, 2.78, 29.91], [-6.28, 5.83, 27.55], [-7.28, 3.76, 26.67]], "relaxed_positions_A": [[-7.23, 3.69, 7.0], [-9.7, 2.23, 7.0], [-5.48, 3.84, 6.69], [-7.95, 2.08, 6.69], [-4.95, 4.91, 8.31], [-7.41, 1.0, 8.31], [-7.74, 4.82, 8.4], [-5.27, 1.1, 8.4], [-7.31, 3.89, 10.05], [-9.78, 2.03, 10.05], [-5.43, 3.8, 10.0], [-7.9, 2.11, 10.0], [-4.94, 4.88, 11.68], [-7.4, 1.04, 11.68], [-7.71, 4.83, 11.68], [-5.24, 1.09, 11.68], [-7.31, 3.9, 13.34], [-9.78, 2.01, 13.34], [-5.43, 3.78, 13.34], [-7.9, 2.13, 13.34], [-4.94, 4.88, 15.0], [-7.4, 1.04, 15.0], [-7.71, 4.83, 15.0], [-5.24, 1.09, 15.0], [-7.31, 3.9, 16.66], [-9.78, 2.01, 16.66], [-5.43, 3.78, 16.66], [-7.9, 2.13, 16.66], [-4.94, 4.88, 18.32], [-7.4, 1.04, 18.32], [-7.71, 4.83, 18.32], [-5.24, 1.09, 18.32], [-7.31, 3.9, 19.98], [-9.78, 2.01, 19.98], [-5.43, 3.78, 19.98], [-7.9, 2.13, 19.98], [-4.98, 4.9, 21.65], [-7.48, 1.03, 21.69], [-7.74, 4.8, 21.65], [-5.33, 1.08, 21.55], [-7.3, 3.87, 23.28], [-9.78, 1.98, 23.38], [-5.42, 3.74, 23.33], [-7.88, 2.08, 23.49], [-4.72, 4.77, 24.96], [-7.03, 0.97, 25.11], [-7.74, 4.92, 24.82], [-5.06, 0.81, 24.59], [-2.3, 3.69, 7.0], [-4.77, 2.23, 7.0], [-0.55, 3.84, 6.69], [-3.02, 2.08, 6.69], [-0.01, 4.91, 8.31], [-2.48, 1.0, 8.31], [-2.8, 4.82, 8.4], [-0.34, 1.1, 8.4], [-2.38, 3.89, 10.05], [-4.85, 2.03, 10.05], [-0.5, 3.8, 10.0], [-2.96, 2.11, 10.0], [-0.0, 4.88, 11.68], [-2.47, 1.04, 11.68], [-2.77, 4.83, 11.68], [-0.31, 1.09, 11.68], [-2.38, 3.9, 13.34], [-4.84, 2.01, 13.34], [-0.5, 3.78, 13.34], [-2.96, 2.13, 13.34], [-0.0, 4.88, 15.0], [-2.47, 1.04, 15.0], [-2.77, 4.83, 15.0], [-0.31, 1.09, 15.0], [-2.38, 3.9, 16.66], [-4.84, 2.01, 16.66], [-0.5, 3.78, 16.66], [-2.96, 2.13, 16.66], [-0.0, 4.88, 18.32], [-2.47, 1.04, 18.32], [-2.77, 4.83, 18.32], [-0.31, 1.09, 18.32], [-2.38, 3.9, 19.98], [-4.84, 2.01, 19.98], [-0.5, 3.78, 19.98], [-2.96, 2.13, 19.98], [-14.75, 4.89, 21.62], [-2.44, 1.02, 21.61], [-2.83, 4.86, 21.55], [-0.3, 1.09, 21.64], [-2.38, 3.94, 23.14], [-4.85, 1.98, 23.13], [-0.51, 3.83, 23.26], [-2.98, 2.19, 23.21], [-0.44, 4.99, 24.97], [-2.77, 1.13, 24.92], [-2.68, 4.98, 24.69], [-0.52, 1.13, 24.89], [-12.17, 3.69, 7.0], [-14.64, 2.23, 7.0], [-10.42, 3.84, 6.69], [-12.88, 2.08, 6.69], [-9.88, 4.91, 8.31], [-12.35, 1.0, 8.31], [-12.67, 4.82, 8.4], [-10.2, 1.1, 8.4], [-12.25, 3.89, 10.05], [-14.71, 2.03, 10.05], [-10.36, 3.8, 10.0], [-12.83, 2.11, 10.0], [-9.87, 4.88, 11.68], [-12.34, 1.04, 11.68], [-12.64, 4.83, 11.68], [-10.18, 1.09, 11.68], [-12.24, 3.9, 13.34], [-14.71, 2.01, 13.34], [-10.36, 3.78, 13.34], [-12.83, 2.13, 13.34], [-9.87, 4.88, 15.0], [-12.34, 1.04, 15.0], [-12.64, 4.83, 15.0], [-10.18, 1.09, 15.0], [-12.24, 3.9, 16.66], [-14.71, 2.01, 16.66], [-10.36, 3.78, 16.66], [-12.83, 2.13, 16.66], [-9.87, 4.88, 18.32], [-12.34, 1.04, 18.32], [-12.64, 4.83, 18.32], [-10.18, 1.09, 18.32], [-12.24, 3.9, 19.98], [-14.71, 2.01, 19.98], [-10.36, 3.78, 19.98], [-12.83, 2.13, 19.98], [-9.93, 4.85, 21.68], [-12.34, 1.07, 21.69], [-12.6, 4.84, 21.66], [-10.15, 1.09, 21.67], [-12.32, 3.91, 23.36], [-14.77, 2.05, 23.3], [-10.42, 3.76, 23.4], [-12.9, 2.12, 23.39], [-9.83, 4.89, 24.98], [-12.47, 1.0, 25.07], [-12.89, 4.9, 24.91], [-10.4, 0.96, 24.86], [-4.2, 3.33, 47.09], [-4.57, 0.78, 46.71], [-4.56, 3.73, 44.52], [-4.18, 0.37, 44.16], [-3.48, 2.49, 41.49], [-3.11, 5.05, 41.14], [-3.1, 2.09, 38.89], [-3.48, 5.45, 38.54], [-4.16, 3.3, 35.9], [-4.53, 0.75, 35.55], [-4.53, 3.71, 33.3], [-4.16, 0.35, 32.95], [-3.78, 2.62, 30.57], [-3.21, 5.15, 30.2], [-2.99, 1.84, 27.42], [-3.36, 5.17, 27.67], [-1.24, 5.69, 47.09], [-1.61, 3.14, 46.71], [-1.6, 0.18, 44.52], [-1.22, 2.73, 44.16], [-0.52, 4.85, 41.49], [-0.15, 1.5, 41.14], [-0.14, 4.46, 38.89], [-0.52, 1.9, 38.54], [-1.2, 5.67, 35.9], [-1.57, 3.11, 35.55], [-1.57, 0.16, 33.3], [-1.2, 2.72, 32.95], [-0.57, 5.1, 30.45], [-0.25, 1.67, 30.16], [-0.54, 5.07, 27.59], [-0.37, 1.77, 27.05], [-10.12, 4.51, 47.09], [-10.49, 1.96, 46.71], [-10.48, 4.91, 44.52], [-10.1, 1.55, 44.16], [-9.4, 3.67, 41.49], [-9.03, 0.31, 41.14], [-9.02, 3.27, 38.89], [-9.4, 0.71, 38.54], [-10.08, 4.49, 35.9], [-10.45, 1.93, 35.55], [-10.45, 4.89, 33.3], [-10.08, 1.53, 32.95], [-9.68, 4.08, 30.54], [-9.23, 0.61, 30.05], [-9.73, 3.88, 27.35], [-9.7, 1.26, 27.02], [-13.08, 2.14, 47.09], [-13.45, 5.51, 46.71], [-13.44, 2.55, 44.52], [-13.06, 5.1, 44.16], [-12.36, 1.3, 41.49], [-11.99, 3.86, 41.14], [-11.99, 0.91, 38.89], [-12.36, 4.26, 38.54], [-13.04, 2.12, 35.9], [-13.41, 5.48, 35.55], [-13.41, 2.52, 33.3], [-13.04, 5.08, 32.95], [-12.52, 1.56, 30.53], [-12.18, 4.04, 30.15], [-12.14, 0.88, 27.66], [-12.71, 4.25, 27.01], [-7.16, 0.96, 47.09], [-7.53, 4.33, 46.71], [-7.52, 1.36, 44.52], [-7.14, 3.92, 44.16], [-6.44, 0.12, 41.49], [-6.07, 2.68, 41.14], [-6.06, 5.64, 38.89], [-6.44, 3.08, 38.54], [-7.12, 0.94, 35.9], [-7.49, 4.3, 35.55], [-7.49, 1.34, 33.3], [-7.12, 3.9, 32.95], [-6.69, 0.35, 30.23], [-6.17, 2.82, 29.87], [-6.28, 5.88, 27.56], [-7.26, 3.78, 26.64]], "largest_force_eV_per_A": 0.051}, "notes_on_the_results": {"warnings": ["Alone, the slab of ScAlN₂ has states deep in its gap, as a face that isn't fully reconstructed does. Its bare levels, the dipole and the work may therefore be far from a real surface's, and so may the line-up where the crystals hardly bond.", "The joined cell has rearranged, moving an atom of Sn in SnS by 1.3 Å, and another search could end elsewhere."]}, "run_times": ["structure search with the learned potential PET-MAD and D3 (224 atoms): 368 s on 16 vCPUs (Intel Xeon).", "r²SCAN+rVV10 potentials and edges of a bulk crystal in our DFT code, 2 runs (8 atoms): 4 to 8 s each on 16 vCPUs (AMD EPYC, Intel Xeon).", "HSE06 band edges of a bulk crystal in our DFT code, 2 runs (8 atoms): 5 to 20 s each on 16 vCPUs (AMD EPYC, Intel Xeon).", "r²SCAN+rVV10 relaxation of a slab in our DFT code, 5 runs (80 to 224 atoms): 127 to 1,200 s each on 16 vCPUs (AMD EPYC).", "r²SCAN+rVV10 single point of a slab in our DFT code, 5 runs (80 to 224 atoms): 47 to 530 s each on 16 vCPUs (AMD EPYC)."]}